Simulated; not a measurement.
{"formula": "Ru2PtGa3", "space_group": "Cmmm", "property": "orbital make-up of the electronic states", "method": {"name": "r²SCAN, with Löwdin's projections of the states", "program": "our DFT code", "known_error": "In our tests on 61 crystals, our DFT code and VASP agreed within 0.05 eV on a centre and 1 point on a share nine times in ten, but another choice of orbitals often changes a share by 10 to 60% of itself, and typically moves a centre by 0.1 eV, or by 0.3 for an early metal's d and 0.7 for a metal's p."}, "notes": ["Our DFT code projects the states on free atoms' orbitals, made orthogonal by Löwdin's method, and our own script averages over energy, so counts and shares are approximate.", "A shell's centre is the mean energy of the middle 80% of its filled states, over all its element's atoms, and its marks are the means around their 10% and 90% points. Its count includes its share of the bonds, so a formally empty shell has one too.", "Energies are from the Fermi level, and states are counted down to −12 eV, or −17 for Ga 4s and Ga 4p. A shell may have gaps between its marks, so its centre is a mean and needn't be a level. Weight in a distant band can pull a mark far out, and the centre too.", "Densities of states are of both spins, and are converged to about 5%, except beside narrow peaks and in dips. Those at the Fermi level are averaged over about 0.1 eV, so beside a steep edge they take in its tail.", "The rest of the states lies in shells that aren't named, such as most elements' outer s, or in no orbital, as between the atoms. Most metals' empty p shells aren't projected on, so their neighbours' counts and shares take in part of that weight.", "These states are calculated without spin–orbit coupling, which would split Pt 5d."], "structure": {"cell": {"a": 4.196, "b": 12.725, "c": 3.1}, "sites": [["Ru", "4i", 0, 0.3389, 0], ["Pt", "2a", 0, 0, 0], ["Ga", "2c", 0.5, 0, 0.5], ["Ga", "4j", 0, 0.1739, 0.5]], "relaxed_in": "r²SCAN", "starting_structure": "a guess, made by putting other elements into another crystal's structure, and relaxing or resizing it with learned potentials"}, "values": {"filled_shells": {"Ru 4d": {"electrons_per_atom": 7.5, "centre_eV": -2.23, "lower_mark_eV": -5.3, "upper_mark_eV": -0.7}, "Pt 5d": {"electrons_per_atom": 9.0, "centre_eV": -3.85, "lower_mark_eV": -6.3, "upper_mark_eV": -1.5}, "Ga 4s": {"electrons_per_atom": 1.0, "centre_eV": -7.83, "lower_mark_eV": -10.2, "upper_mark_eV": -4.2}, "Ga 4p": {"electrons_per_atom": 2.0, "centre_eV": -4.5, "lower_mark_eV": -8.7, "upper_mark_eV": -1.4}}, "states_at_the_fermi_level_per_eV_per_atom": 0.21, "mean_states_per_eV_per_atom_in_ranges_from_the_fermi_level": {"−1.5 to 0 eV": 0.8, "−0.3 to 0 eV": 0.24, "0 to 0.3 eV": 0.19, "0 to 1.5 eV": 0.29}, "shares_at_the_fermi_level_percent": {"Ru 4d": 57, "Ga 4p": 20, "Pt 5d": 9, "Ga 4s": 7, "the rest": 8}, "states_at_the_fermi_level_per_eV_per_atom_of_its_element": {"Ru 4d": 0.35, "Pt 5d": 0.11, "Ga 4s": 0.027, "Ga 4p": 0.083}}, "ground_state": {"method": "r²SCAN", "program": "our DFT code", "energy_above_hull_meV_per_atom": 0, "magnetic_order": "none"}, "notes_on_the_results": {"notes": ["Within 1.5 eV of the Fermi level the density of states, per eV and atom and averaged over about 0.1 eV, is highest (1.31) at −1.45 eV. Within 1.5 eV of the Fermi level it is lowest (0.15) at +0.40 eV."]}, "run_times": {"this_property": ["Our DFT code, r²SCAN single point with density of states (6 atoms, 891 k-points, 6,069-point k-mesh for the density of states): 20 s on 16 vCPUs (AMD EPYC)."]}}